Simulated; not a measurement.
{"series": "Adsorption of the chlorosilanes on hydroxylated α-Al₂O₃(0001), with 15.3 bridging OH per nm²", "what_changes": "the number of Cl", "about": "These values are gathered from the members' own records, and the series may have further members that aren't given here. A pair of members is compared in the methods that have both. The methods disagree on it if two put it in opposite orders, each by more than any stated margin, and it's otherwise too close to tell if one is within that margin. Signs are counted likewise. A percentage is null where the mean size is within the margin. Agreement between methods doesn't show that they're right.", "quantities": [{"quantity": "adsorption energy, in eV", "methods_and_checks": ["Plane-wave PAW DFT, with one adsorbate in a periodic slab's cell. A learned potential proposed the poses, r²SCAN+rVV10 relaxed the best, and the other functionals took its lowest structure, which they relaxed again on metals and left as it was elsewhere, so another form may be lower in them. Each value is for the lowest structure found in which the adsorbate stays whole, counted from the clean slab and the free adsorbate, and is negative for binding. A member that reacted in every start, or in effect in its lowest structure, is missing. Reactions weren't searched for and no barrier was calculated, so a member with no remark on a lower product may be only metastable too. Members can also differ in their cell, as each one's coverage shows, and unlike surfaces in their slab's thickness and in how fully they're ended."], "members": [{"member": "SiH4", "note": "0.7 per nm²; no bond to the surface; its class is unchecked against measurements", "r²SCAN+rVV10": -0.3, "rev-vdW-DF2": -0.28, "RPBE-D3": -0.33, "HSE06-D3": -0.37, "ωB97M-V": -0.34}, {"member": "SiH3Cl", "note": "0.7 per nm²; no bond to the surface; its class is unchecked against measurements", "r²SCAN+rVV10": -0.45, "rev-vdW-DF2": -0.4, "RPBE-D3": -0.47, "HSE06-D3": -0.54, "ωB97M-V": -0.49}, {"member": "SiH2Cl2", "note": "0.7 per nm²; Si bonded to the surface's O at 1.74 Å, hydrogen-bonded, with 1 Al–O bond of the slab opened; its class is unchecked against measurements", "r²SCAN+rVV10": -0.57, "rev-vdW-DF2": -0.52, "RPBE-D3": -0.51, "HSE06-D3": -0.73, "ωB97M-V": -0.55}, {"member": "SiHCl3", "note": "0.7 per nm²; hydrogen-bonded; its class is unchecked against measurements", "r²SCAN+rVV10": -0.48, "rev-vdW-DF2": -0.43, "RPBE-D3": -0.52, "HSE06-D3": -0.6, "ωB97M-V": -0.52}, {"member": "SiCl4", "note": "0.7 per nm²; hydrogen-bonded; its class is unchecked against measurements", "r²SCAN+rVV10": -0.45, "rev-vdW-DF2": -0.4, "RPBE-D3": -0.48, "HSE06-D3": -0.58, "ωB97M-V": -0.49}], "agreement": {"margin": 0.05, "all methods": {"on_each_member's_sign": {"agree": 5, "disagree": 0}, "on_each_pair's_order": {"agree": 4, "disagree": 0, "too_close_to_tell": 6}}, "rev-vdW-DF2 against r²SCAN+rVV10": {"on_each_member's_sign": {"agree": 5, "disagree": 0}, "on_each_pair's_order": {"agree": 7, "disagree": 0, "too_close_to_tell": 3}, "mean_difference": 0.044, "mean_absolute_difference_as_percent_of_the_mean_size": 9.8, "mean_absolute_difference_in_changes_between_members_as_percent_of_their_mean_size": 10.5}, "RPBE-D3 against r²SCAN+rVV10": {"on_each_member's_sign": {"agree": 5, "disagree": 0}, "on_each_pair's_order": {"agree": 4, "disagree": 0, "too_close_to_tell": 6}, "mean_difference": -0.012, "mean_absolute_difference_as_percent_of_the_mean_size": 8.0, "mean_absolute_difference_in_changes_between_members_as_percent_of_their_mean_size": 36.8}, "HSE06-D3 against r²SCAN+rVV10": {"on_each_member's_sign": {"agree": 5, "disagree": 0}, "on_each_pair's_order": {"agree": 7, "disagree": 0, "too_close_to_tell": 3}, "mean_difference": -0.114, "mean_absolute_difference_as_percent_of_the_mean_size": 25.3, "mean_absolute_difference_in_changes_between_members_as_percent_of_their_mean_size": 38.6}, "ωB97M-V against r²SCAN+rVV10": {"on_each_member's_sign": {"agree": 5, "disagree": 0}, "on_each_pair's_order": {"agree": 6, "disagree": 0, "too_close_to_tell": 4}, "mean_difference": -0.028, "mean_absolute_difference_as_percent_of_the_mean_size": 8.0, "mean_absolute_difference_in_changes_between_members_as_percent_of_their_mean_size": 21.1}}}]}